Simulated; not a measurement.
{"reaction": "Ni(tmeda)Cl2 + CH3 → Ni(tmeda)Cl + CH3Cl", "what": "Abstraction in the gas: CH3 takes Cl from Ni.", "abbreviations": {"tmeda": "tetramethylethylenediamine, C6H16N2"}, "about": "One reaction of two uncharged molecules in the gas. The first is a precursor for atomic layer or chemical vapour deposition, a fragment of one or the product of its earlier exchanges, and the other a co-reactant, etchant, by-product or radical that it may meet. Such reactions run where doses overlap, and are only analogues of those on a surface. The reaction was listed by rule, so the same pair may react faster in another way, and its molecules may never have been made. Each is taken as a monomer, though some, such as BH3 and many of Al's, dimerise. Formulas show which atoms are joined, and no multiple bonds.", "method": {"program": "PySCF 2.15.1, in Gaussian basis sets with density fitting. Elements beyond Kr have scalar-relativistic core potentials, and lighter ones no relativity.", "search": "The learned potential OrbMol-v2 searched each molecule's shapes, conformers and spins. It sought the path from random guesses with the bonds half made, and by drawing the free molecules together, and followed each saddle down on both sides. Isomers of one complex are taken to interconvert freely.", "structures": "The lowest few forms of each molecule and the lowest path's saddles were relaxed in ωB97X-D3(BJ), in def2-TZVP with def2-SVP on C and H. So were that path's intermediates, and the reactants' complex and the deepest one where the potential binds them by over 34 kJ/mol, in one whole spin. That functional also gave the harmonic vibrations (by finite differences), the dipoles, the Mayer bond orders and the Hirshfeld charges, whose free atoms are spherical, spin-restricted Hartree–Fock ones.", "energies": "Single points on those structures in def2-TZVPD, with no counterpoise correction. ωB97M-V is the main method, and each molecule has the spin that is lowest in it. Open shells are unrestricted, and so is a singlet saddle, pair's complex or molecule with a partly filled d shell, where ωB97X-D3(BJ) finds that lower. Those states were tested for stability only in that functional, from which the others start. The d⁰ molecules of Cr, Ru and Os were tested too, unless a doubt says otherwise, but are taken as open shells only where all four functionals prefer that by 8 kJ/mol or more, since exact exchange favours it. Other singlet molecules are restricted and untested. r²SCAN has no exact exchange, and usually puts barriers too low. Spin–orbit coupling is left out, but for the levels of free O, OH and halogen atoms, which are from separate first-order PBE0 runs in our DFT code.", "thermal_terms": "Ideal gases at 1 bar, of rigid rotors with unscaled harmonic vibrations, each in one conformer. The entropy of modes under about 100 cm⁻¹ is damped by Grimme's formula. All the methods share these terms.", "rates": "Transition-state theory from the free reactants over each saddle, with Eckart's tunnelling. That is in series with their meeting, as hard spheres 5 Å across, and with the products' parting, by detailed balance with such a meeting (or for a single product, with its falling apart at kT/h). They're forward rates, in the limit of high pressure, with any complex in a steady state. An error of 10 kJ/mol changes one eightfold at 300 °C. The shared entropies' error can be tenfold too, and isn't in the spread."}, "known_errors": ["Against measurements on small molecules, ωB97M-V missed three of our five marks. Its reaction enthalpies are off by 7 kJ/mol on average (8%) in 27 cases with no transition metal, which passed, and by 20 (24%) in 14 with one, which missed. Its 16 rates of abstraction are off threefold on average, which passed. Its 12 other rates are off twentyfold, and their changes between like cases by 106%, which missed. The worst are its only two of transition metals: Ti(NMe2)4 with NH3 is ten million times too slow, for no known reason, and Fe(CO)4 with H2, which changes spin, 20,000 times too fast. Its 20 activation energies are off by 7 kJ/mol (42%), which missed. In that order CCSD(T), which lacks that Ti case, is off by 6%, 16%, elevenfold, eightfold and 21%. Four more cases have no calculated rate. Nearly all the rates are of silanes and germanes, and none is of Mo, W, Ru, Rh or Ir, nor of an exchange between centres, a silylation, an addition to an oxo or a transfer of O.", "In 47 random cases with a rate, most of them small, a separate search from other random starts gave one over ten times higher in 1 (2%), by 300,000 times, and over ten times lower in 2.", "DFT refines only the potential's lowest saddle for a stage, unless that fails. "], "molecules": {"Ni(tmeda)Cl2": {"spin": "triplet", "reacting_bonds": ["Ni–Cl 2.21 Å, order 0.83"], "charges_e": ["Ni +0.28"], "dipole_D": 8.09, "symmetry_number": 2}, "CH3": {"spin": "doublet", "dipole_D": 0.0, "symmetry_number": 6}, "Ni(tmeda)Cl": {"spin": "doublet", "charges_e": ["Ni -0.02"], "dipole_D": 9.25, "symmetry_number": 1}, "CH3Cl": {"spin": "singlet", "reacting_bonds": ["C–Cl 1.77 Å, order 0.97"], "charges_e": ["C -0.08"], "dipole_D": 1.95, "symmetry_number": 3}}, "reaction_enthalpy_at_298_K_kJ_mol": {"ωB97M-V": -3.6, "PW6B95-D3(BJ)": -8.7, "PBE0-D3(BJ)": 1.9, "r²SCAN-D4": 29.8, "range": "38.5 kJ/mol, 350% of their mean size", "signs": "differ"}, "of_which_zero_point_kJ_mol": 14.1, "reaction_entropy_at_298_K_J_mol_K": 16.6, "ωB97M-V_reaction_free_energy_at_1_bar_kJ_mol": {"100 °C": -9.5, "200 °C": -10.4, "300 °C": -10.8, "400 °C": -11.0}, "paths": [{"whole_spin": "doublet", "tries": 208, "path": "The lowest that one search found. A lower one may exist.", "another_search": "Those tries were in two searches, and the other's path is 4.0 powers of ten slower at 300 °C in ωB97M-V.", "stages": [{"saddle_between": "the reactants' complex and the products' complex, by descents on the potential, whose saddle is like this one", "imaginary_mode_cm-1": "639i", "enthalpy_over_the_free_reactants_at_298_K_kJ_mol": {"ωB97M-V": 66.8, "PW6B95-D3(BJ)": 53.9, "PBE0-D3(BJ)": 61.4, "r²SCAN-D4": 58.1, "range": "12.9 kJ/mol, 21% of their mean size", "signs": "agree"}, "of_which_zero_point_kJ_mol": 13.6, "entropy_at_298_K_J_mol_K": -148.4, "parting": ["Ni–Cl 2.25 Å, order 0.54"], "forming": ["C–Cl 2.07 Å, order 0.58"], "other_bonds_between_the_two": ["Ni–C 2.35 Å, order 0.37"], "charge_on_the_first_reactants_atoms_e": -0.11, "spin_on_them": 1.14, "structure_Å": "Ni 0.00 0.00 0.00; C 0.98 -1.80 2.25; H 1.37 -2.45 1.45; H 1.57 -1.96 3.17; H -0.06 -2.09 2.45; N 1.03 -0.40 1.81; C 0.41 0.45 2.84; H -0.64 0.16 2.98; H 0.95 0.35 3.80; H 0.41 1.50 2.51; C 2.42 -0.01 1.55; H 2.91 -0.84 1.04; H 2.97 0.15 2.50; C 2.51 1.25 0.69; H 1.99 2.08 1.20; H 3.57 1.54 0.57; N 1.86 1.05 -0.61; C 1.55 2.34 -1.24; H 2.47 2.92 -1.44; H 0.87 2.91 -0.59; H 1.03 2.16 -2.19; C 2.67 0.23 -1.51; H 2.11 0.07 -2.44; H 2.86 -0.76 -1.07; H 3.64 0.71 -1.74; Cl -1.48 1.68 0.23; Cl 0.09 -1.97 -1.08; C -1.70 -1.63 -0.09; H -2.30 -0.96 -0.72; H -1.66 -1.29 0.95; H -2.00 -2.68 -0.17"}], "lowest_complexes_found": [{"what": "the reactants' complex", "enthalpy_over_the_free_reactants_at_298_K_kJ_mol": {"ωB97M-V": -54.2, "PW6B95-D3(BJ)": -62.8, "PBE0-D3(BJ)": -53.4, "r²SCAN-D4": -80.1, "range": "26.7 kJ/mol, 43% of their mean size", "signs": "agree"}, "entropy_at_298_K_J_mol_K": -169.3, "parting": ["Ni–Cl 2.23 Å, order 0.80"], "forming": ["C–Cl 2.88 Å, order 0.03"], "other_bonds_between_the_two": ["Ni–C 1.97 Å, order 0.87"], "charge_on_the_first_reactants_atoms_e": 0.0, "spin_on_them": 1.29}]}], "rates": {"°C": [100, 200, 300, 400], "log10_rate_constant_cm3_per_molecule_and_s": {"ωB97M-V": [-23.5, -21.4, -20.1, -19.1], "PW6B95-D3(BJ)": [-21.6, -20.0, -18.9, -18.1], "PBE0-D3(BJ)": [-22.7, -20.8, -19.6, -18.7], "r²SCAN-D4": [-22.2, -20.5, -19.3, -18.4], "range": [1.9, 1.4, 1.2, 1.0]}, "ωB97M-V_log10_chance_per_collision": [-14.2, -12.2, -10.9, -10.0], "ωB97M-V_limited_at_300_°C_by": "a saddle", "ωB97M-V_tunnelling_factor_at_the_highest_saddle": [1.3, 1.2, 1.1, 1.1]}, "doubts": ["Some of these results are doubtful; see the notes after them."], "notes_on_the_results": {"doubts": ["The doublet saddle mixes spins (⟨S²⟩ is 0.91 in ωB97M-V, for 0.75), so one determinant describes it poorly, and nothing was projected out.", "A complex mixes spins (⟨S²⟩ is 0.94 in ωB97M-V, for 0.75), so one determinant describes it poorly, and nothing was projected out.", "Only one of the two searches found the lowest saddle, and it found no other near it. So this pair's saddles are easily missed, and a far lower one may exist."]}, "run_times": ["search over shapes, conformers and spins, with the learned potential OrbMol-v2, 2 runs (26 to 27 atoms): 34 to 150 s each on 16 vCPUs (AMD EPYC, Intel Xeon).", "ωB97X-D3(BJ) relaxations and vibrations, and single points in four functionals, in PySCF, 2 runs (26 to 27 atoms): 3,476 to 5,583 s each on 16 vCPUs (AMD EPYC, Intel Xeon).", "search over shapes, conformers and spins, with the learned potential OrbMol-v2, 2 runs (4 to 5 atoms): 13 to 14 s each on 4 vCPUs (AMD EPYC).", "ωB97X-D3(BJ) relaxations and vibrations, and single points in four functionals, in PySCF, 2 runs (4 to 5 atoms): 17 to 38 s each on 4 vCPUs (AMD EPYC).", "search for a reaction's path, with the learned potential OrbMol-v2, 2 runs (31 atoms): 1,403 to 2,111 s each on 16 vCPUs (AMD EPYC).", "ωB97X-D3(BJ) saddle search and vibrations, and single points in four functionals, in PySCF, 2 runs (31 atoms): 12,245 to 23,904 s each on 16 vCPUs (AMD EPYC, Intel Xeon).", "ωB97X-D3(BJ) relaxation of a complex, its vibrations, and single points in four functionals, in PySCF, 2 runs (31 atoms): 8,210 to 9,209 s each on 16 vCPUs (AMD EPYC)."]}